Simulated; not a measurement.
{"material": "P2₁/m Y₂S₃(10-1) on Pm-3m KMgF₃(100)", "family": "junctions of semiconductors and insulators", "design": {"substrate": "KMgF3", "film": "Y2S3", "fit": 1}, "method": "One abrupt interface between two stoichiometric slabs in vacuum, at 0 K, with the film strained to the substrate. Indices are on the axes of each space group's standard setting. Each crystal was relaxed beforehand in r²SCAN+rVV10 in VASP. The learned potential PET-MAD ranked its faces and endings, and with D3 chose the arrangement, and but for magnetic metals and some other magnets set the film's thinning and inner displacements and each slab's far face, which DFT holds as they are. r²SCAN+rVV10 in our DFT code (PAW, 480 eV, dipole correction) relaxed up to 6 Å on each side of the interface, and the same atoms of each slab alone, for up to three pairs of endings. The values are those of the pair with the highest work of separation less the cost of its two cuts, which is the potential's less what the bare slabs gain in DFT. Band edges are those of the unstrained bulk crystals in HSE06, plus any spin–orbit shift from r²SCAN in VASP, lined up by the atoms' potentials in each slab's middle, and followed to the interface along any field there.", "check_against_measurements": {"summary": "The valence offsets were compared with published measurements on 103 pairs, whatever face was measured, and the conduction offsets on 40, many of them derived from measured gaps. They were 0.91 and 0.93 eV off (root mean square). Half of the valence offsets were within 0.38 eV, but 19 missed by over 1 eV, and the worst by 3.9 eV. Sorted afterwards, those with a face that is said to be made neutral by a partly filled plane, or with a warning of a field, did no better than predicting no change, and those with a gap of over 6 eV were about 1.2 eV off. The work and the dipole are unchecked. About a fifth of the library was added after this comparison: most of its magnets, ordered alloys and semimetals, every crystal of over 24 atoms, and those with Pr, Nd or a noble gas.", "properties": {"valence offset": {"bar": "missed, with a mean error in a change of 0.92 eV, against a bar of 0.35 and 1.76 for predicting no change", "least_change_taken_as_resolved": "0.95 eV"}, "conduction offset": {"bar": "missed, with a mean error in a change of 0.70 eV, against a bar of 0.35 and 1.42 for predicting no change", "least_change_taken_as_resolved": "0.95 eV"}}}, "warnings": ["Only those faces of Y₂S₃ that have small cells were tried, so it may have one of lower energy.", "Nothing tests how far the two crystals would react in time, or whether this interface could be grown. Other faces, endings or oxygen contents can give very different values."], "substrate": {"formula": "KMgF3", "space_group": "Pm-3m", "lattice_lengths_A": [3.95, 3.95, 3.95], "face": "(100)", "cells_in_the_ending": 1, "outer_planes_before_relaxing": "MgF₂, KF at 2.0 Å", "on_the_relaxed_bare_face": "each element's outermost atom lies at a depth of 0.0 Å for F, 0.1 Å for Mg and 2.0 Å for K", "hse06_gap_eV": 9.8, "r2scan_rvv10_gap_without_spin_orbit_coupling_eV": 8.41, "spin_orbit_coupling_included": false, "bare_ionisation_energy_eV": 9.42, "bare_electron_affinity_eV": -0.38}, "film": {"formula": "Y2S3", "space_group": "P2_1/m", "lattice_lengths_A": [10.176, 4.015, 17.565], "face": "(10-1)", "cells_in_the_ending": 1, "outer_planes_before_relaxing": "YS, S at 0.5 Å, Y at 1.6 Å, YS₂ at 2.2 Å", "on_the_relaxed_bare_face": "each element's outermost atom lies at a depth of 0.0 Å for S and 0.3 Å for Y", "note": "The lattice lengths are the unstrained crystal's, and the bare levels the strained film's.", "hse06_gap_eV": 2.34, "r2scan_rvv10_gap_without_spin_orbit_coupling_eV": 1.82, "spin_orbit_coupling_included": true, "bare_ionisation_energy_eV": 5.67, "bare_electron_affinity_eV": 3.32}, "fit": "1 cell of Y₂S₃(10-1) on 5 of KMgF₃(100), with [010] along [010], in 78.0 Å² and 185 atoms; the film is strained by +4.4% and −1.6% in the plane and −1.0% along its normal", "values": {"valence_offset_eV": 4.74, "conduction_offset_eV": -2.72, "work_of_separation_J_per_m2": 0.56, "shortest_distance_across_A": 2.25, "interface_dipole_eV": 0.99, "alignment": "straddling (type I), with the lower conduction edge in Y₂S₃ and the higher valence edge in Y₂S₃"}, "standard_errors": {}, "definitions": {"valence_offset_eV": "The film's valence edge less the substrate's.", "conduction_offset_eV": "The film's conduction edge less the substrate's.", "work_of_separation_J_per_m2": "The energy to part the interface into two relaxed slabs, with the film still strained.", "shortest_distance_across_A": "The shortest distance between an atom of the substrate and one of the film.", "interface_dipole_eV": "How far joining raises the film's levels against the substrate's, from where a common vacuum level puts them."}, "search": ["the learned potential PET-MAD, with D3's dispersion, relaxed 32 placings of 4 pairs of endings, and has a work of separation of 0.59 J/m² for this one", "KMgF₃ ends, before relaxing and in one cell of its face, in MgF₂, KF at 2.0 Å", "Y₂S₃ ends, before relaxing and in one cell of its face, in YS, S at 0.5 Å, Y at 1.6 Å, YS₂ at 2.2 Å"], "other_endings": ["in the same DFT with Y₂S₃ ending in S, Y at 0.7 Å, YS at 1.6 Å, S at 2.3 Å (the cut goes through a plane of S₂, and leaves it partly filled, with S), which ranks 0.05 J/m² behind: valence offset +4.27 eV, conduction offset −3.18 eV, dipole +1.02 eV and work of separation 0.36 J/m², with a bare ionisation energy of 6.16 eV for Y₂S₃ and Y–F nearest across (its joined cell's furthest atom, of F, moved 1.96 Å; less sure, for a rearranged joined cell, a rearranged bare slab and the start of a reaction or of mixing)", "in the same DFT with KMgF₃ ending in KF, MgF₂ at 2.0 Å and Y₂S₃ ending in S, Y at 0.7 Å, YS at 1.6 Å, S at 2.3 Å (the cut goes through a plane of S₂, and leaves it partly filled, with S), which ranks 0.08 J/m² behind: valence offset +4.19 eV, conduction offset −3.26 eV, dipole +2.26 eV and work of separation 0.33 J/m², with a bare ionisation energy of 8.10 eV for KMgF₃, a bare ionisation energy of 6.16 eV for Y₂S₃ and Y–F nearest across (its joined cell's furthest atom, of F, moved 1.57 Å; less sure, for a rearranged joined cell, a rearranged bare slab and the start of a reaction or of mixing)"], "bonding": "shortest distance across 2.25 Å (Y–F, the film's atom first); contacts within 1.17 times their covalent radii and 0.7 Å of both atoms' shortest: Y–F 5.1 per nm² at 2.25–2.57 Å, S–Mg 2.6 per nm² at 2.50–2.69 Å", "structure": {"cell_A": [[3.95, 0.0, 0.0], [0.0, 19.75, 0.0], [0.0, 0.0, 53.76]], "symbols": "K F Mg F F K F Mg F F K F Mg F F K F Mg F F K F Mg F F K F Mg F F K F Mg F F K F Mg F F K F Mg F F K F Mg F F K F Mg F F K F Mg F F K F Mg F F K F Mg F F K F Mg F F K F Mg F F K F Mg F F K F Mg F F K F Mg F F K F Mg F F K F Mg F F K F Mg F F K F Mg F F K F Mg F F K F Mg F F S Y S Y S S Y S Y S S S Y Y S S Y Y S S S Y S Y S S Y S Y S S Y S Y S S Y S Y S S S Y Y S S Y Y S S S Y S Y S S Y S Y S", "substrate_atoms": 125, "positions_from_the_learned_potential_A": [[3.95, 19.75, 7.44], [1.97, 1.98, 7.36], [1.97, 1.97, 9.34], [3.95, 1.97, 9.36], [1.97, 19.75, 9.36], [3.95, 19.75, 11.35], [1.97, 1.97, 11.33], [1.98, 1.98, 13.32], [0.0, 1.98, 13.32], [1.98, 0.0, 13.32], [0.0, 0.0, 15.3], [1.98, 1.98, 15.3], [1.98, 1.98, 17.27], [0.0, 1.98, 17.27], [1.98, 0.0, 17.27], [0.0, 0.0, 19.25], [1.98, 1.98, 19.25], [1.97, 2.01, 21.23], [3.95, 1.96, 21.24], [1.97, 0.0, 21.29], [0.01, 0.11, 23.22], [1.96, 2.05, 23.23], [1.95, 2.07, 25.21], [3.93, 1.96, 25.33], [2.03, 0.08, 25.06], [3.95, 3.95, 7.44], [1.97, 5.93, 7.36], [1.97, 5.92, 9.34], [3.95, 5.92, 9.36], [1.97, 3.95, 9.36], [3.95, 3.95, 11.35], [1.97, 5.92, 11.33], [1.98, 5.92, 13.32], [0.0, 5.92, 13.32], [1.98, 3.95, 13.32], [0.0, 3.95, 15.3], [1.98, 5.92, 15.3], [1.98, 5.92, 17.27], [0.0, 5.92, 17.27], [1.98, 3.95, 17.27], [0.0, 3.95, 19.25], [1.98, 5.92, 19.25], [1.98, 5.92, 21.22], [0.0, 5.92, 21.24], [1.97, 3.96, 21.23], [3.94, 4.0, 23.28], [1.98, 5.93, 23.22], [1.97, 5.95, 25.19], [0.0, 5.94, 25.26], [1.97, 4.0, 25.28], [3.95, 7.9, 7.44], [1.97, 9.88, 7.36], [1.97, 9.87, 9.34], [3.95, 9.87, 9.36], [1.97, 7.9, 9.36], [3.95, 7.9, 11.35], [1.97, 9.87, 11.33], [1.98, 9.88, 13.32], [0.0, 9.88, 13.32], [1.98, 7.9, 13.32], [0.0, 7.9, 15.3], [1.98, 9.88, 15.3], [1.98, 9.88, 17.27], [0.0, 9.88, 17.27], [1.98, 7.9, 17.27], [0.0, 7.9, 19.25], [1.98, 9.88, 19.25], [1.99, 9.84, 21.2], [0.01, 9.88, 21.21], [1.98, 7.89, 21.2], [0.02, 7.85, 23.25], [2.0, 9.78, 23.15], [2.02, 9.82, 25.09], [0.05, 9.87, 25.21], [2.0, 7.89, 25.27], [3.95, 11.85, 7.44], [1.97, 13.83, 7.36], [1.97, 13.82, 9.34], [3.95, 13.82, 9.36], [1.97, 11.85, 9.36], [3.95, 11.85, 11.35], [1.97, 13.82, 11.33], [1.98, 13.82, 13.32], [0.0, 13.82, 13.32], [1.98, 11.85, 13.32], [0.0, 11.85, 15.3], [1.98, 13.82, 15.3], [1.98, 13.82, 17.27], [0.0, 13.82, 17.27], [1.98, 11.85, 17.27], [0.0, 11.85, 19.25], [1.98, 13.82, 19.25], [1.98, 13.82, 21.22], [0.01, 13.83, 21.25], [1.99, 11.85, 21.26], [0.05, 11.76, 23.15], [1.98, 13.93, 23.25], [1.99, 13.63, 25.2], [0.02, 14.22, 25.15], [2.1, 11.77, 24.93], [3.95, 15.8, 7.44], [1.97, 17.77, 7.36], [1.97, 17.77, 9.34], [3.95, 17.77, 9.36], [1.97, 15.8, 9.36], [3.95, 15.8, 11.35], [1.97, 17.77, 11.33], [1.98, 17.77, 13.32], [0.0, 17.77, 13.32], [1.98, 15.8, 13.32], [0.0, 15.8, 15.3], [1.98, 17.77, 15.3], [1.98, 17.77, 17.27], [0.0, 17.77, 17.27], [1.98, 15.8, 17.27], [0.0, 15.8, 19.25], [1.98, 17.77, 19.25], [1.97, 17.79, 21.23], [3.95, 17.79, 21.27], [1.97, 15.81, 21.22], [3.94, 15.81, 23.08], [1.96, 17.68, 23.31], [1.96, 17.94, 25.26], [3.92, 17.33, 25.28], [2.1, 15.66, 25.87], [2.86, 12.42, 46.4], [2.86, 15.03, 46.13], [2.86, 17.72, 46.37], [0.88, 10.95, 45.1], [0.89, 15.27, 44.57], [2.86, 9.12, 44.77], [0.89, 18.12, 44.54], [2.86, 4.26, 43.57], [2.86, 6.92, 43.07], [2.86, 17.41, 42.77], [0.88, 12.33, 42.8], [0.88, 0.61, 42.56], [0.89, 15.51, 41.88], [0.88, 3.42, 41.94], [0.89, 6.21, 41.52], [2.86, 9.02, 41.23], [2.86, 11.74, 41.12], [2.86, 19.55, 40.86], [2.86, 14.51, 40.48], [2.86, 2.65, 40.03], [0.88, 17.46, 40.05], [0.88, 8.14, 39.63], [0.88, 11.15, 39.23], [2.86, 16.45, 38.35], [0.88, 5.59, 38.33], [2.86, 19.48, 38.08], [2.86, 3.92, 37.61], [2.86, 8.45, 37.5], [2.86, 11.28, 37.25], [2.86, 13.96, 37.09], [0.88, 16.77, 36.5], [0.88, 19.45, 36.34], [0.88, 2.53, 36.09], [0.88, 7.06, 35.98], [0.88, 11.25, 35.51], [2.86, 5.39, 35.26], [0.88, 14.28, 35.24], [2.86, 19.59, 34.36], [2.86, 2.85, 33.97], [2.86, 13.27, 33.54], [0.88, 8.33, 33.56], [0.89, 16.32, 33.17], [0.85, 11.22, 32.76], [0.94, 18.99, 32.51], [0.88, 1.98, 32.32], [2.9, 4.8, 32.07], [2.87, 7.59, 31.66], [2.85, 15.32, 31.67], [2.82, 10.37, 31.07], [2.94, 18.44, 30.82], [0.8, 13.36, 30.96], [0.94, 4.13, 30.5], [0.9, 6.76, 29.98], [2.75, 12.6, 29.23], [1.41, 2.08, 28.68], [2.43, 15.4, 29.01], [3.32, 0.18, 28.65], [0.77, 12.82, 27.46], [0.29, 15.71, 27.19], [1.33, 18.31, 27.67]], "relaxed_positions_A": [[3.95, 19.75, 7.44], [1.97, 1.98, 7.36], [1.97, 1.97, 9.34], [3.95, 1.97, 9.36], [1.97, 19.75, 9.36], [3.95, 19.75, 11.35], [1.97, 1.97, 11.33], [1.98, 1.98, 13.32], [0.0, 1.98, 13.32], [1.98, 0.0, 13.32], [0.0, 0.0, 15.3], [1.98, 1.98, 15.3], [1.98, 1.98, 17.27], [0.0, 1.98, 17.27], [1.98, 0.0, 17.27], [0.0, 0.0, 19.25], [1.98, 1.98, 19.25], [1.97, 2.0, 21.24], [3.95, 1.96, 21.23], [1.97, 0.0, 21.28], [0.01, 0.12, 23.23], [1.96, 2.06, 23.23], [1.94, 2.06, 25.25], [3.92, 1.96, 25.31], [2.03, 0.07, 25.02], [3.95, 3.95, 7.44], [1.97, 5.93, 7.36], [1.97, 5.92, 9.34], [3.95, 5.92, 9.36], [1.97, 3.95, 9.36], [3.95, 3.95, 11.35], [1.97, 5.92, 11.33], [1.98, 5.92, 13.32], [0.0, 5.92, 13.32], [1.98, 3.95, 13.32], [0.0, 3.95, 15.3], [1.98, 5.92, 15.3], [1.98, 5.92, 17.27], [0.0, 5.92, 17.27], [1.98, 3.95, 17.27], [0.0, 3.95, 19.25], [1.98, 5.92, 19.25], [1.98, 5.92, 21.23], [0.0, 5.92, 21.23], [1.97, 3.96, 21.21], [3.94, 3.99, 23.31], [1.98, 5.93, 23.21], [1.98, 5.95, 25.19], [0.01, 5.94, 25.24], [1.97, 4.0, 25.25], [3.95, 7.9, 7.44], [1.97, 9.88, 7.36], [1.97, 9.87, 9.34], [3.95, 9.87, 9.36], [1.97, 7.9, 9.36], [3.95, 7.9, 11.35], [1.97, 9.87, 11.33], [1.98, 9.88, 13.32], [0.0, 9.88, 13.32], [1.98, 7.9, 13.32], [0.0, 7.9, 15.3], [1.98, 9.88, 15.3], [1.98, 9.88, 17.27], [0.0, 9.88, 17.27], [1.98, 7.9, 17.27], [0.0, 7.9, 19.25], [1.98, 9.88, 19.25], [1.99, 9.84, 21.21], [0.01, 9.88, 21.19], [1.98, 7.88, 21.19], [0.02, 7.86, 23.27], [2.0, 9.77, 23.15], [2.02, 9.82, 25.11], [0.05, 9.87, 25.19], [2.0, 7.89, 25.24], [3.95, 11.85, 7.44], [1.97, 13.83, 7.36], [1.97, 13.82, 9.34], [3.95, 13.82, 9.36], [1.97, 11.85, 9.36], [3.95, 11.85, 11.35], [1.97, 13.82, 11.33], [1.98, 13.82, 13.32], [0.0, 13.82, 13.32], [1.98, 11.85, 13.32], [0.0, 11.85, 15.3], [1.98, 13.82, 15.3], [1.98, 13.82, 17.27], [0.0, 13.82, 17.27], [1.98, 11.85, 17.27], [0.0, 11.85, 19.25], [1.98, 13.82, 19.25], [1.98, 13.82, 21.23], [0.01, 13.83, 21.23], [1.99, 11.85, 21.25], [0.05, 11.77, 23.16], [1.98, 13.93, 23.24], [1.99, 13.64, 25.21], [0.02, 14.22, 25.13], [2.09, 11.77, 24.89], [3.95, 15.8, 7.44], [1.97, 17.77, 7.36], [1.97, 17.77, 9.34], [3.95, 17.77, 9.36], [1.97, 15.8, 9.36], [3.95, 15.8, 11.35], [1.97, 17.77, 11.33], [1.98, 17.77, 13.32], [0.0, 17.77, 13.32], [1.98, 15.8, 13.32], [0.0, 15.8, 15.3], [1.98, 17.77, 15.3], [1.98, 17.77, 17.27], [0.0, 17.77, 17.27], [1.98, 15.8, 17.27], [0.0, 15.8, 19.25], [1.98, 17.77, 19.25], [1.97, 17.79, 21.25], [3.95, 17.79, 21.26], [1.98, 15.81, 21.21], [3.94, 15.8, 23.09], [1.96, 17.68, 23.3], [1.97, 17.93, 25.26], [3.93, 17.33, 25.26], [2.11, 15.66, 25.86], [2.83, 12.4, 46.4], [2.83, 15.01, 46.13], [2.83, 17.7, 46.37], [0.85, 10.93, 45.11], [0.85, 15.26, 44.57], [2.83, 9.1, 44.78], [0.85, 18.11, 44.54], [2.83, 4.24, 43.57], [2.83, 6.9, 43.07], [2.83, 17.39, 42.77], [0.85, 12.32, 42.81], [0.85, 0.59, 42.57], [0.85, 15.49, 41.88], [0.85, 3.4, 41.94], [0.85, 6.19, 41.52], [2.82, 9.0, 41.23], [2.82, 11.72, 41.12], [2.82, 19.53, 40.86], [2.83, 14.49, 40.49], [2.83, 2.63, 40.04], [0.85, 17.45, 40.05], [0.85, 8.12, 39.63], [0.85, 11.13, 39.24], [2.82, 16.43, 38.35], [0.85, 5.57, 38.33], [2.82, 19.46, 38.08], [2.82, 3.9, 37.61], [2.82, 8.43, 37.51], [2.82, 11.26, 37.25], [2.82, 13.94, 37.09], [0.85, 16.75, 36.5], [0.85, 19.43, 36.34], [0.85, 2.51, 36.09], [0.85, 7.04, 35.99], [0.85, 11.24, 35.52], [2.82, 5.37, 35.26], [0.85, 14.26, 35.25], [2.83, 19.57, 34.36], [2.83, 2.83, 33.97], [2.82, 13.25, 33.55], [0.85, 8.32, 33.56], [0.84, 16.31, 33.17], [0.82, 11.21, 32.78], [0.9, 18.98, 32.52], [0.84, 1.98, 32.31], [2.85, 4.8, 32.08], [2.83, 7.58, 31.66], [2.81, 15.29, 31.68], [2.79, 10.36, 31.06], [2.9, 18.46, 30.82], [0.77, 13.35, 30.96], [0.9, 4.12, 30.51], [0.86, 6.75, 29.98], [2.73, 12.58, 29.25], [1.43, 2.08, 28.64], [2.44, 15.38, 29.01], [3.34, 0.17, 28.65], [0.75, 12.81, 27.45], [0.31, 15.7, 27.21], [1.35, 18.31, 27.65]], "largest_force_eV_per_A": 0.009}, "run_times": ["structure search with the learned potential PET-MAD and D3 (185 atoms): 715 s on 16 vCPUs (AMD EPYC).", "r²SCAN+rVV10 potentials and edges of a bulk crystal in our DFT code, 2 runs (5 to 30 atoms): 4 to 10 s each on 16 vCPUs (AMD EPYC).", "HSE06 band edges of a bulk crystal in our DFT code (5 atoms): 8 s on 16 vCPUs (Intel Xeon).", "HSE06 band edges of a bulk crystal in our DFT code (30 atoms): 9 s on 60 vCPUs (AMD EPYC).", "r²SCAN+rVV10 relaxation of a slab in our DFT code, 7 runs (60 to 185 atoms): 85 to 844 s each on 16 vCPUs (Intel Xeon).", "r²SCAN+rVV10 single point of a slab in our DFT code, 7 runs (60 to 185 atoms): 29 to 515 s each on 16 vCPUs (AMD EPYC, Intel Xeon)."]}